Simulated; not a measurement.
{"property": "segregation of a dopant, solute or vacancy to a planar fault", "host": "GaAs", "host_structure": "zinc-blende", "fault": "antiphase boundary on (1 1 0)", "guest": "S on a site of As, at a charge of +1", "series": ["Guests on sites of As at the antiphase boundary on (1 1 0) in zinc-blende GaAs"], "definition": "A segregation energy is that of the cell with the guest at a site, less that with it at the reference, 9.1 Å from the fault's middle. A negative one means that the fault binds the guest. The two elements change places across the boundary, so that as built like atoms bond, as many of each. As the clean fault relaxed, its two sides moved 0.3 Å sideways from the ideal structure's. The cell has a uniform background of opposite charge, and no free carriers. The record is for this charge alone, which needn't be the stable one.", "method": "r²SCAN in VASP 6.6.1, with plane waves and PAW, in a fixed periodic cell of 216 sites, in which the faults lie 18 Å apart and the guest 11.3 Å from its images. The learned potential PET-MAD, which knows no charge, relaxed 20 starts, with the guest or its neighbours pushed off each site. r²SCAN relaxed every atom, from each ideal site, shaken and without symmetry. It took the PAW files As, Ga and S, and our own optimiser moved the atoms. Any Bader charges are critic2's, on VASP's grid, and any moments are within the PAW spheres. The plane waves had a cutoff of 350 eV, with Gaussian smearing of 0.01 eV, and energies are taken to zero width. The k-mesh was 2×2×1, shifted off Γ. Each final structure was run with and without spin, unless it had closed shells and a gap of over 0.4 eV, and the lower state kept. HSE06 and PBEsol repeated the main sites as single points on r²SCAN's structures, at 350 and 350 eV. The structures were scaled by 1.002 for PBEsol, which brings the pure host to that functional's own volume. HSE06 began from r²SCAN's spin, at the one k-point (¼, ¼, ¼) and with a coarser grid for the orbitals, and its energies add r²SCAN's change from those to its own mesh and grid. There is no spin–orbit coupling, and no vibration or temperature. Neighbours are listed out to 3.00 Å, or to 1.22 times the nearest one's distance if that is more. The clean fault's and the perfect crystal's values are from smaller cells, with their own meshes and cutoffs. VASP's warning BRMIX is harmless where it comes from starting a charged cell with neutral atoms' densities.", "known_errors": "No segregation energy has been checked against a measurement. Wider or longer cells moved ten guests' energies by 0.003 eV (3%) on average, and at most by 0.019. A search with about three times the starts, and harder shakes, changed one of 32 cases drawn at random by over 0.01 eV: an interstitial H, by 0.08. None of those guests had a lone pair. Any checks and tests that are quoted were made in another program, our DFT code, on like cells. On 33 cases in semiconductors, the two programs' segregation energies differed on average by 0.005 eV (2%) in r²SCAN and 0.004 (2%) in HSE06, and at most by 0.04 of 1.5 eV.", "doubts": ["Some of these results are doubtful; see the notes after them."], "segregation_energy_on_the_site_nearest_the_fault's_middle_eV": {"r2SCAN": 0.458, "HSE06": 0.453, "PBEsol": 0.414}, "agreement": "The methods agree on the sign. They span 0.044, or 10% of their mean size.", "lowest_site_near_the_fault": {"height_ang": -3.04, "segregation_energy_eV": {"r2SCAN": -0.076, "HSE06": -0.078, "PBEsol": -0.075}}, "sites": [{"height_ang": -1.05, "segregation_energy_eV": {"r2SCAN": 0.458, "HSE06": 0.453, "PBEsol": 0.414}, "r2SCAN": {"without_the_guest": {"neighbours_ang": "1 As at 2.452, 2 Ga at 2.480, 1 Ga at 2.487"}, "neighbours_ang": "1 As at 2.378, 2 Ga at 2.531, 1 Ga at 2.543", "move_off_the_site_ang": 0.06, "bader_charge_e": -0.8, "gap_on_a_mesh_that_misses_the_band_edges_eV": 0.81}}, {"height_ang": -3.04, "segregation_energy_eV": {"r2SCAN": -0.076, "HSE06": -0.078, "PBEsol": -0.075}, "r2SCAN": {"without_the_guest": {"neighbours_ang": "1 Ga at 2.446, 2 Ga at 2.452, 1 Ga at 2.460"}, "neighbours_ang": "1 Ga at 2.464, 2 Ga at 2.482, 1 Ga at 2.490", "move_off_the_site_ang": 0.02, "bader_charge_e": -0.9, "gap_on_a_mesh_that_misses_the_band_edges_eV": 1.16}}, {"height_ang": -5.02, "segregation_energy_eV": {"r2SCAN": 0.008}, "r2SCAN": {"without_the_guest": {"neighbours_ang": "2 Ga at 2.456, 2 Ga at 2.465"}, "neighbours_ang": "1 Ga at 2.485, 2 Ga at 2.492, 1 Ga at 2.502", "move_off_the_site_ang": 0.01, "bader_charge_e": -0.9, "gap_on_a_mesh_that_misses_the_band_edges_eV": 1.14}}, {"height_ang": -7.05, "segregation_energy_eV": {"r2SCAN": -0.029}, "r2SCAN": {"without_the_guest": {"neighbours_ang": "4 Ga at 2.453"}, "neighbours_ang": "2 Ga at 2.481, 2 Ga at 2.490", "move_off_the_site_ang": 0.0, "bader_charge_e": -0.9, "gap_on_a_mesh_that_misses_the_band_edges_eV": 1.24}}, {"height_ang": 9.05, "role": "the reference", "stands_at_eV": 0.0, "r2SCAN": {"without_the_guest": {"neighbours_ang": "2 Ga at 2.456, 2 Ga at 2.461"}, "neighbours_ang": "3 Ga at 2.491, 1 Ga at 2.495", "move_off_the_site_ang": 0.0, "bader_charge_e": -0.9, "gap_on_a_mesh_that_misses_the_band_edges_eV": 1.24}}], "clean_fault_r2SCAN": {"energy_mJ_per_m2": 497, "expansion_along_the_normal_ang": 0.044, "volume_for_each_site_ang3": 22.86}, "perfect_crystal_r2SCAN": {"space_group": "F-43m (216)", "unstrained_cell_to_which_the_indices_refer": {"a_ang": 5.672, "b_ang": 5.672, "c_ang": 5.672, "alpha": 90.0, "beta": 90.0, "gamma": 90.0}, "bulk_modulus_at_fixed_shape_and_sites_GPa": 74, "unstrained_gap_on_its_own_denser_mesh_eV": 0.98}, "structures_r2SCAN": {"about": "The atoms are those nearest the guest, in Å from it, with z along the fault's normal.", "cell_ang": [[0.0, 11.344, 0.0], [-12.032, 0.0, 0.0], [0.0, 0.0, 36.183]], "at_a_height_of_-1.05_ang": ["S 0.000 0.000 0.000", "As 0.000 1.199 2.054", "Ga -2.022 -1.517 0.082", "Ga 2.026 -1.518 0.083", "Ga 0.002 1.495 -2.057", "Ga -2.028 2.672 1.951", "Ga 2.029 2.672 1.952", "As -1.989 -2.768 -2.025", "As 1.993 -2.768 -2.024", "As 0.003 0.015 -4.002", "As -4.003 -0.031 -0.032", "As 4.005 -0.031 -0.032", "As -2.009 2.877 -2.010", "As 2.013 2.877 -2.010", "Ga 0.000 -0.340 4.055", "Ga -1.977 -2.997 2.002", "Ga 1.977 -2.996 2.003"], "at_the_reference": ["S 0.000 0.000 0.000", "Ga -2.036 1.433 0.001", "Ga -0.002 -1.433 -2.037", "Ga 2.036 1.435 0.000", "Ga -0.002 -1.435 2.041", "As -1.989 2.819 -2.005", "As -1.988 2.820 2.006", "As 1.987 2.820 -2.007", "As 1.987 2.821 2.006", "As 2.008 -2.824 -1.982", "As 2.009 -2.824 1.983", "As -2.012 -2.824 -1.982", "As -2.012 -2.824 1.983", "As 4.008 -0.018 0.000", "As -4.010 -0.018 0.001", "As -0.001 0.012 -4.013", "As -0.001 0.014 4.014"]}, "notes_on_the_results": {"doubts": ["The two farthest sites differ by 0.029 eV, or 6% of the largest energy near the fault, so the reference is that uncertain."]}, "run_times": ["r²SCAN relaxation of the perfect crystal, in VASP (2 atoms): 119 s on 16 vCPUs (AMD EPYC).", "a search of a boundary's structures on the learned potential PET-MAD (36 atoms): 44 s on 16 vCPUs (AMD EPYC).", "r²SCAN relaxation of a fault, with single points of it and of the perfect crystal, in VASP (36 atoms): 2,932 s on 32 vCPUs (AMD EPYC).", "a search of a guest's sites and forms on the learned potential PET-MAD (216 atoms): 60 s on 16 vCPUs (Intel Xeon).", "r²SCAN runs of the wide cell without a guest, in VASP, 2 runs (216 atoms): 440 to 3,442 s each on 32 vCPUs (AMD EPYC, Intel Xeon).", "r²SCAN relaxation and single point of a guest at one site, in VASP, 5 runs (216 atoms): 2,063 to 3,052 s each on 32 vCPUs (AMD EPYC, Intel Xeon).", "HSE06 single points on r²SCAN's structures, in VASP, 3 runs (216 atoms): 2,735 to 3,960 s each on 32 vCPUs (AMD EPYC).", "PBEsol search for the perfect crystal's volume, in VASP (2 atoms): 22 s on 16 vCPUs (Intel Xeon).", "PBEsol single points on r²SCAN's structures, in VASP, 3 runs (216 atoms): 248 to 278 s each on 32 vCPUs (AMD EPYC, Intel Xeon)."]}